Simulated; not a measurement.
{"material": "P-3m1 La₂O₃(0001) on Fm-3m HfO₂(111)", "family": "junctions of semiconductors and insulators", "design": {"substrate": "HfO2 Fm-3m", "film": "La2O3", "fit": 1}, "method": "One abrupt interface between two stoichiometric slabs in vacuum, at 0 K, with the film strained to the substrate. Indices are on the axes of each space group's standard setting. Each crystal was relaxed beforehand in r²SCAN+rVV10 in VASP. The learned potential PET-MAD ranked its faces and endings, and with D3 chose the arrangement, and but for magnetic metals and some other magnets set the film's thinning and inner displacements and each slab's far face, which DFT holds as they are. r²SCAN+rVV10 in our DFT code (PAW, 480 eV, dipole correction) relaxed up to 6 Å on each side of the interface, and the same atoms of each slab alone, for up to three pairs of endings. The values are those of the pair with the highest work of separation less the cost of its two cuts, which is the potential's less what the bare slabs gain in DFT. Band edges are those of the unstrained bulk crystals in HSE06, plus any spin–orbit shift from r²SCAN in VASP, lined up by the atoms' potentials in each slab's middle, and followed to the interface along any field there.", "check_against_measurements": {"summary": "The valence offsets were compared with published measurements on 103 pairs, whatever face was measured, and the conduction offsets on 40, many of them derived from measured gaps. They were 0.91 and 0.93 eV off (root mean square). Half of the valence offsets were within 0.38 eV, but 19 missed by over 1 eV, and the worst by 3.9 eV. Sorted afterwards, those with a face that is said to be made neutral by a partly filled plane, or with a warning of a field, did no better than predicting no change, and those with a gap of over 6 eV were about 1.2 eV off. The work and the dipole are unchecked. About a fifth of the library was added after this comparison: most of its magnets, ordered alloys and semimetals, every crystal of over 24 atoms, and those with Pr, Nd or a noble gas.", "properties": {"valence offset": {"bar": "missed, with a mean error in a change of 0.92 eV, against a bar of 0.35 and 1.76 for predicting no change", "least_change_taken_as_resolved": "0.95 eV"}, "conduction offset": {"bar": "missed, with a mean error in a change of 0.70 eV, against a bar of 0.35 and 1.42 for predicting no change", "least_change_taken_as_resolved": "0.95 eV"}}}, "known_limit": "Our DFT code often warns that a k-mesh, which is shifted off Γ, lacks the crystal's symmetry. For 107 bulk crystals with that warning, the HSE06 gaps were within 0.1 eV of VASP's. Its effect on the slabs is untested.", "warnings": ["Nothing tests how far the two crystals would react in time, or whether this interface could be grown. Other faces, endings or oxygen contents can give very different values."], "substrate": {"formula": "HfO2", "space_group": "Fm-3m", "lattice_lengths_A": [5.038, 5.038, 5.038], "face": "(111)", "cells_in_the_ending": 1, "outer_planes_before_relaxing": "O, Hf at 0.7 Å, O at 1.5 Å, O at 2.9 Å", "on_the_relaxed_bare_face": "each element's outermost atom lies at a depth of 0.0 Å for O and 0.8 Å for Hf", "hse06_gap_eV": 5.43, "r2scan_rvv10_gap_without_spin_orbit_coupling_eV": 4.29, "spin_orbit_coupling_included": true, "bare_ionisation_energy_eV": 7.86, "bare_electron_affinity_eV": 2.43}, "film": {"formula": "La2O3", "space_group": "P-3m1", "lattice_lengths_A": [3.924, 3.924, 6.077], "face": "(0001)", "cells_in_the_ending": 1, "outer_planes_before_relaxing": "O, La at 0.7 Å, O at 2.1 Å", "on_the_relaxed_bare_face": "each element's outermost atom lies at a depth of 0.0 Å for O and 0.9 Å for La", "note": "The lattice lengths are the unstrained crystal's, and the bare levels the strained film's.", "hse06_gap_eV": 5.27, "r2scan_rvv10_gap_without_spin_orbit_coupling_eV": 4.18, "spin_orbit_coupling_included": true, "bare_ionisation_energy_eV": 5.76, "bare_electron_affinity_eV": 0.48}, "fit": "3 cells of La₂O₃(0001) on 4 of HfO₂(111), with [01-10] along [10-1], in 44.0 Å² and 129 atoms; the film is strained by +4.8% and +4.8% in the plane and −6.7% along its normal", "values": {"valence_offset_eV": 0.99, "conduction_offset_eV": 0.83, "work_of_separation_J_per_m2": 1.41, "shortest_distance_across_A": 1.95, "interface_dipole_eV": -1.11, "alignment": "staggered (type II), with the lower conduction edge in HfO₂ and the higher valence edge in La₂O₃"}, "standard_errors": {}, "definitions": {"valence_offset_eV": "The film's valence edge less the substrate's.", "conduction_offset_eV": "The film's conduction edge less the substrate's.", "work_of_separation_J_per_m2": "The energy to part the interface into two relaxed slabs, with the film still strained.", "shortest_distance_across_A": "The shortest distance between an atom of the substrate and one of the film.", "interface_dipole_eV": "How far joining raises the film's levels against the substrate's, from where a common vacuum level puts them."}, "search": ["the learned potential PET-MAD, with D3's dispersion, relaxed 32 placings, and has a work of separation of 1.63 J/m² for this one", "HfO₂ ends, before relaxing and in one cell of its face, in O, Hf at 0.7 Å, O at 1.5 Å, O at 2.9 Å", "La₂O₃ ends, before relaxing and in one cell of its face, in O, La at 0.7 Å, O at 2.1 Å"], "other_endings": [], "bonding": "shortest distance across 1.95 Å (O–Hf, the film's atom first); contacts within 1.17 times their covalent radii and 0.7 Å of both atoms' shortest: O–Hf 2.3 per nm² at 1.95 Å, La–O 6.8 per nm² at 2.78–2.81 Å", "structure": {"cell_A": [[7.125, 0.0, 0.0], [-3.562, 6.17, 0.0], [0.0, 0.0, 50.4]], "symbols": "O Hf O O Hf O O Hf O O Hf O O Hf O O Hf O O Hf O O Hf O O Hf O O Hf O O Hf O O Hf O O Hf O O Hf O O Hf O O Hf O O Hf O O Hf O O Hf O O Hf O O Hf O O Hf O O Hf O O Hf O O Hf O O Hf O O Hf O O Hf O O La O La O O La O La O O La O La O O La O La O O La O La O O La O La O O La O La O O La O La O O La O La O", "substrate_atoms": 84, "positions_from_the_learned_potential_A": [[0.0, 2.06, 6.98], [3.56, 6.16, 7.78], [1.78, 1.03, 8.51], [3.56, 6.17, 9.91], [1.78, 1.03, 10.65], [-0.0, 2.06, 11.38], [1.78, 1.03, 12.85], [0.0, 2.06, 13.58], [-0.0, 0.0, 14.3], [0.0, 2.06, 15.76], [-0.0, 0.0, 16.49], [1.78, 1.03, 17.21], [-0.0, 0.0, 18.67], [1.78, 1.03, 19.39], [0.0, 2.06, 20.12], [1.87, 1.08, 21.63], [-0.0, 2.04, 22.3], [0.0, 0.01, 22.77], [-0.01, 1.87, 24.67], [3.56, 6.17, 25.59], [2.02, 1.21, 26.2], [-1.78, 5.14, 6.98], [5.34, 3.08, 7.78], [0.0, 4.11, 8.51], [5.34, 3.08, 9.91], [-0.01, 4.11, 10.65], [-1.78, 5.14, 11.38], [-0.0, 4.11, 12.85], [-1.78, 5.14, 13.58], [-1.78, 3.09, 14.3], [-1.78, 5.14, 15.76], [-1.78, 3.09, 16.49], [-0.0, 4.11, 17.21], [-1.78, 3.09, 18.67], [-0.0, 4.11, 19.39], [-1.78, 5.14, 20.12], [0.0, 4.12, 21.51], [-1.8, 5.15, 22.31], [-1.63, 3.17, 23.14], [-1.95, 5.23, 24.65], [5.32, 3.04, 25.19], [0.0, 4.13, 25.96], [3.56, 2.06, 6.98], [-0.0, 6.16, 7.78], [5.34, 1.03, 8.51], [0.0, 6.17, 9.91], [5.34, 1.03, 10.65], [3.56, 2.06, 11.38], [5.34, 1.03, 12.85], [3.56, 2.06, 13.58], [3.56, 0.0, 14.3], [3.56, 2.06, 15.76], [3.56, 0.0, 16.49], [5.34, 1.03, 17.21], [3.56, 0.0, 18.67], [5.34, 1.03, 19.39], [3.56, 2.06, 20.12], [5.25, 1.08, 21.63], [3.56, 2.05, 22.25], [-0.0, 6.01, 23.15], [3.56, 2.07, 24.33], [3.53, 0.03, 25.2], [5.05, 1.13, 26.2], [1.78, 5.14, 6.98], [1.78, 3.08, 7.78], [3.56, 4.11, 8.51], [1.78, 3.08, 9.91], [3.56, 4.11, 10.65], [1.78, 5.14, 11.38], [3.56, 4.11, 12.85], [1.78, 5.14, 13.58], [1.78, 3.09, 14.3], [1.78, 5.14, 15.76], [1.78, 3.09, 16.49], [3.56, 4.11, 17.21], [1.78, 3.09, 18.67], [3.56, 4.11, 19.39], [1.78, 5.14, 20.12], [3.56, 4.01, 21.64], [1.79, 5.15, 22.31], [1.63, 3.16, 23.15], [1.96, 5.22, 24.64], [1.82, 3.09, 25.19], [3.61, 3.81, 26.22], [1.18, 2.05, 43.42], [-0.01, 4.1, 42.92], [2.37, 4.11, 41.51], [1.17, 2.05, 40.17], [-0.01, 4.11, 39.58], [1.17, 2.05, 37.81], [-0.01, 4.11, 37.23], [2.36, 4.1, 35.86], [1.17, 2.05, 34.49], [-0.02, 4.11, 33.91], [1.25, 2.19, 32.08], [-0.02, 4.1, 31.44], [2.69, 4.62, 29.94], [1.16, 1.89, 28.69], [-0.02, 4.12, 29.04], [4.74, 4.11, 43.42], [3.56, 6.16, 42.92], [-1.19, 6.17, 41.51], [4.74, 4.1, 40.17], [3.55, 6.16, 39.58], [4.74, 4.11, 37.81], [3.55, 6.16, 37.23], [-1.2, 6.16, 35.86], [4.74, 4.11, 34.49], [3.55, 6.16, 33.91], [4.81, 3.97, 32.08], [3.55, 6.17, 31.52], [1.76, 0.04, 29.95], [4.61, 4.21, 28.69], [3.56, 6.17, 27.55], [1.18, 6.16, 43.42], [3.56, 2.05, 42.92], [5.93, 2.06, 41.51], [1.17, 6.16, 40.17], [3.55, 2.05, 39.58], [1.17, 6.16, 37.81], [3.55, 2.05, 37.23], [5.92, 2.05, 35.86], [1.17, 6.16, 34.49], [3.55, 2.05, 33.91], [1.02, 6.16, 32.08], [3.55, 2.04, 31.49], [6.21, 1.52, 29.94], [4.89, 0.06, 28.68], [3.55, 2.06, 29.04]], "relaxed_positions_A": [[0.0, 2.06, 6.98], [3.56, 6.16, 7.78], [1.78, 1.03, 8.51], [3.56, 6.17, 9.91], [1.78, 1.03, 10.65], [-0.0, 2.06, 11.38], [1.78, 1.03, 12.85], [0.0, 2.06, 13.58], [0.0, 0.0, 14.3], [0.0, 2.06, 15.76], [0.0, 0.0, 16.49], [1.78, 1.03, 17.21], [0.0, 0.0, 18.67], [1.78, 1.03, 19.39], [0.0, 2.06, 20.12], [1.88, 1.08, 21.62], [-0.0, 2.04, 22.33], [0.0, 0.0, 22.72], [-0.01, 1.85, 24.62], [3.56, 6.17, 25.63], [2.0, 1.2, 26.18], [-1.78, 5.14, 6.98], [5.34, 3.08, 7.78], [0.0, 4.11, 8.51], [5.34, 3.08, 9.91], [-0.01, 4.11, 10.65], [-1.78, 5.14, 11.38], [0.0, 4.11, 12.85], [-1.78, 5.14, 13.58], [-1.78, 3.09, 14.3], [-1.78, 5.14, 15.76], [-1.78, 3.09, 16.49], [0.0, 4.11, 17.21], [-1.78, 3.09, 18.67], [0.0, 4.11, 19.39], [-1.78, 5.14, 20.12], [0.0, 4.12, 21.5], [-1.79, 5.15, 22.34], [-1.64, 3.16, 23.14], [-1.96, 5.25, 24.6], [5.32, 3.04, 25.19], [0.0, 4.12, 25.91], [3.56, 2.06, 6.98], [-0.0, 6.16, 7.78], [5.34, 1.03, 8.51], [0.0, 6.17, 9.91], [5.34, 1.03, 10.65], [3.56, 2.06, 11.38], [5.34, 1.03, 12.85], [3.56, 2.06, 13.58], [3.56, 0.0, 14.3], [3.56, 2.06, 15.76], [3.56, 0.0, 16.49], [5.34, 1.03, 17.21], [3.56, 0.0, 18.67], [5.34, 1.03, 19.39], [3.56, 2.06, 20.12], [5.25, 1.08, 21.62], [3.56, 2.05, 22.26], [0.0, 6.01, 23.14], [3.56, 2.06, 24.33], [3.53, 0.03, 25.2], [5.07, 1.12, 26.18], [1.78, 5.14, 6.98], [1.78, 3.08, 7.78], [3.56, 4.11, 8.51], [1.78, 3.08, 9.91], [3.56, 4.11, 10.65], [1.78, 5.14, 11.38], [3.56, 4.11, 12.85], [1.78, 5.14, 13.58], [1.78, 3.09, 14.3], [1.78, 5.14, 15.76], [1.78, 3.09, 16.49], [3.56, 4.11, 17.21], [1.78, 3.09, 18.67], [3.56, 4.11, 19.39], [1.78, 5.14, 20.12], [3.56, 4.0, 21.63], [1.79, 5.15, 22.34], [1.64, 3.16, 23.14], [1.97, 5.23, 24.6], [1.82, 3.09, 25.19], [3.61, 3.83, 26.19], [1.18, 2.05, 43.47], [-0.01, 4.1, 42.97], [2.37, 4.11, 41.56], [1.18, 2.05, 40.22], [-0.01, 4.11, 39.63], [1.18, 2.05, 37.87], [-0.01, 4.11, 37.28], [2.36, 4.11, 35.91], [1.18, 2.05, 34.54], [-0.01, 4.11, 33.96], [1.24, 2.18, 32.1], [-0.01, 4.11, 31.51], [2.66, 4.6, 29.98], [1.16, 1.92, 28.76], [-0.01, 4.11, 28.99], [4.74, 4.11, 43.47], [3.56, 6.16, 42.97], [-1.19, 6.17, 41.56], [4.74, 4.1, 40.22], [3.55, 6.17, 39.63], [4.74, 4.11, 37.87], [3.55, 6.16, 37.28], [-1.2, 6.16, 35.91], [4.74, 4.11, 34.54], [3.55, 6.16, 33.96], [4.81, 3.99, 32.1], [3.55, 6.16, 31.57], [1.79, 0.01, 29.99], [4.63, 4.19, 28.75], [3.56, 6.17, 27.58], [1.18, 6.16, 43.47], [3.56, 2.05, 42.97], [5.93, 2.06, 41.56], [1.18, 6.16, 40.22], [3.55, 2.05, 39.63], [1.18, 6.16, 37.87], [3.55, 2.05, 37.28], [5.92, 2.05, 35.91], [1.18, 6.16, 34.54], [3.55, 2.05, 33.96], [1.03, 6.16, 32.1], [3.55, 2.05, 31.55], [6.2, 1.55, 29.99], [4.86, 0.05, 28.75], [3.55, 2.05, 29.05]], "largest_force_eV_per_A": 0.073}, "notes_on_the_results": {"warnings": ["In the slab of La₂O₃, the elements' potentials have shifted from the bulk's by amounts that differ by 0.40 eV, and their mean places its edges."]}, "run_times": ["structure search with the learned potential PET-MAD and D3 (129 atoms): 235 s on 16 vCPUs (Intel Xeon).", "r²SCAN+rVV10 potentials and edges of a bulk crystal in our DFT code, 2 runs (3 to 5 atoms): 6 to 7 s each on 16 vCPUs (AMD EPYC, Intel Xeon).", "HSE06 band edges of a bulk crystal in our DFT code, 2 runs (3 to 5 atoms): 7 to 8 s each on 16 vCPUs (AMD EPYC, Intel Xeon).", "r²SCAN+rVV10 relaxation of a slab in our DFT code, 3 runs (45 to 129 atoms): 82 to 792 s each on 16 vCPUs (AMD EPYC).", "r²SCAN+rVV10 single point of a slab in our DFT code, 3 runs (45 to 129 atoms): 66 to 195 s each on 16 vCPUs (AMD EPYC, Intel Xeon)."]}